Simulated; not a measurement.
{"material": "F-43m GaN(100) on P6₃mc CdSe(10-10)", "family": "junctions of semiconductors and insulators", "design": {"substrate": "CdSe", "film": "GaN F-43m", "fit": 1}, "method": "One abrupt interface between two stoichiometric slabs in vacuum, at 0 K, with the film strained to the substrate. Indices are on the axes of each space group's standard setting. Each crystal was relaxed beforehand in r²SCAN+rVV10 in VASP. The learned potential PET-MAD ranked its faces and endings, and with D3 chose the arrangement, and but for magnetic metals and some other magnets set the film's thinning and inner displacements and each slab's far face, which DFT holds as they are. r²SCAN+rVV10 in our DFT code (PAW, 480 eV, dipole correction) relaxed up to 6 Å on each side of the interface, and the same atoms of each slab alone, for up to three pairs of endings. The values are those of the pair with the highest work of separation less the cost of its two cuts, which is the potential's less what the bare slabs gain in DFT. Band edges are those of the unstrained bulk crystals in HSE06, plus any spin–orbit shift from r²SCAN in VASP, lined up by the atoms' potentials in each slab's middle, and followed to the interface along any field there.", "check_against_measurements": {"summary": "The valence offsets were compared with published measurements on 103 pairs, whatever face was measured, and the conduction offsets on 40, many of them derived from measured gaps. They were 0.91 and 0.93 eV off (root mean square). Half of the valence offsets were within 0.38 eV, but 19 missed by over 1 eV, and the worst by 3.9 eV. Sorted afterwards, those with a face that is said to be made neutral by a partly filled plane, or with a warning of a field, did no better than predicting no change, and those with a gap of over 6 eV were about 1.2 eV off. The work and the dipole are unchecked. About a fifth of the library was added after this comparison: most of its magnets, ordered alloys and semimetals, every crystal of over 24 atoms, and those with Pr, Nd or a noble gas.", "properties": {"valence offset": {"bar": "missed, with a mean error in a change of 0.92 eV, against a bar of 0.35 and 1.76 for predicting no change", "least_change_taken_as_resolved": "0.95 eV"}, "conduction offset": {"bar": "missed, with a mean error in a change of 0.70 eV, against a bar of 0.35 and 1.42 for predicting no change", "least_change_taken_as_resolved": "0.95 eV"}}}, "known_limit": "Our DFT code often warns that a k-mesh, which is shifted off Γ, lacks the crystal's symmetry. For 107 bulk crystals with that warning, the HSE06 gaps were within 0.1 eV of VASP's. Its effect on the slabs is untested.", "warnings": ["Nothing tests how far the two crystals would react in time, or whether this interface could be grown. Other faces, endings or oxygen contents can give very different values."], "caution": "Some of these results are doubtful; see the notes after them.", "substrate": {"formula": "CdSe", "space_group": "P6_3mc", "lattice_lengths_A": [4.328, 4.328, 7.049], "face": "(10-10)", "cells_in_the_ending": 1, "outer_planes_before_relaxing": "CdSe, CdSe at 1.2 Å", "on_the_relaxed_bare_face": "each element's outermost atom lies at a depth of 0.0 Å for Se and 0.8 Å for Cd", "hse06_gap_eV": 1.46, "r2scan_rvv10_gap_without_spin_orbit_coupling_eV": 1.08, "spin_orbit_coupling_included": true, "bare_ionisation_energy_eV": 6.23, "bare_electron_affinity_eV": 4.77}, "film": {"formula": "GaN", "space_group": "F-43m", "lattice_lengths_A": [4.497, 4.497, 4.497], "face": "(100)", "cells_in_the_ending": 2, "outer_planes_before_relaxing": "Ga, N₂ at 1.1 Å, Ga₂ at 2.2 Å", "on_the_relaxed_bare_face": "each element's outermost atom lies at a depth of 0.0 Å for Ga and 0.6 Å for N", "note": "The lattice lengths are the unstrained crystal's, and the bare levels the strained film's.", "hse06_gap_eV": 3.0, "r2scan_rvv10_gap_without_spin_orbit_coupling_eV": 2.14, "spin_orbit_coupling_included": true, "bare_ionisation_energy_eV": 5.49, "bare_electron_affinity_eV": 2.48}, "fit": "6 cells of GaN(100) on 2 of CdSe(10-10), with [010] along [1-210], in 61.0 Å² and 156 atoms; the film is strained by +4.5% and −3.7% in the plane and +0.0% along its normal", "values": {"valence_offset_eV": -1.08, "conduction_offset_eV": 0.47, "work_of_separation_J_per_m2": 1.71, "shortest_distance_across_A": 2.2, "interface_dipole_eV": -1.82, "alignment": "straddling (type I), with the lower conduction edge in CdSe and the higher valence edge in CdSe"}, "standard_errors": {}, "definitions": {"valence_offset_eV": "The film's valence edge less the substrate's.", "conduction_offset_eV": "The film's conduction edge less the substrate's.", "work_of_separation_J_per_m2": "The energy to part the interface into two relaxed slabs, with the film still strained.", "shortest_distance_across_A": "The shortest distance between an atom of the substrate and one of the film.", "interface_dipole_eV": "How far joining raises the film's levels against the substrate's, from where a common vacuum level puts them."}, "search": ["the learned potential PET-MAD, with D3's dispersion, relaxed 32 placings of 2 pairs of endings, and has a work of separation of 1.52 J/m² for this one", "CdSe ends, before relaxing and in one cell of its face, in CdSe, CdSe at 1.2 Å", "GaN(100) is made neutral by a partly filled outer plane, and ends, before relaxing and in 2 cells of its face, in Ga, N₂ at 1.1 Å, Ga₂ at 2.2 Å"], "other_endings": ["in the same DFT with GaN ending in N, Ga₂ at 1.1 Å, N₂ at 2.2 Å, which ranks 0.26 J/m² behind: valence offset −0.68 eV, conduction offset +0.87 eV, dipole +2.33 eV and work of separation 1.84 J/m², with a bare ionisation energy of 9.23 eV for GaN and N–Se nearest across (its joined cell's furthest atom, of Se, moved 1.39 Å; less sure, for states deep in a bare slab's gap and a rearranged joined cell)"], "bonding": "shortest distance across 2.20 Å (N–Cd, the film's atom first); contacts within 1.17 times their covalent radii and 0.7 Å of both atoms' shortest: N–Cd 9.8 per nm² at 2.20–2.35 Å, Ga–Se 4.9 per nm² at 2.31–2.40 Å", "structure": {"cell_A": [[4.328, 0.0, 0.0], [0.0, 14.097, 0.0], [0.0, 0.0, 56.0]], "symbols": "Cd Se Cd Se Cd Se Cd Se Cd Se Cd Se Cd Se Cd Se Cd Se Cd Se Cd Se Cd Se Cd Se Cd Se Cd Se Cd Se Cd Se Cd Se Cd Se Cd Se Cd Se Cd Se Cd Se Cd Se Ga N N Ga Ga N N Ga Ga N N Ga Ga N N Ga Ga N N Ga Ga N N Ga Ga N N Ga Ga N N Ga Ga N N Ga Ga N N Ga Ga N N Ga Ga N N Ga Ga N N Ga Ga N N Ga Ga N N Ga Ga N N Ga Ga N N Ga Ga N N Ga Ga N N Ga Ga N N Ga Ga N N Ga Ga N N Ga Ga N N Ga Ga N N Ga Ga N N Ga Ga N N Ga Ga N N Ga", "substrate_atoms": 48, "positions_from_the_learned_potential_A": [[2.17, 6.54, 8.38], [2.16, 4.15, 7.54], [0.0, 3.52, 8.89], [0.0, 0.8, 9.01], [0.0, 7.0, 11.53], [4.33, 4.35, 11.45], [2.16, 3.52, 12.72], [2.16, 0.87, 12.72], [2.16, 7.05, 15.22], [2.16, 4.39, 15.22], [0.0, 3.52, 16.47], [0.0, 0.87, 16.47], [4.33, 7.05, 18.97], [4.33, 4.39, 18.97], [2.16, 3.52, 20.22], [2.16, 0.87, 20.22], [2.16, 7.05, 22.72], [2.16, 4.39, 22.72], [4.31, 3.35, 23.96], [4.28, 0.72, 24.04], [3.94, 6.81, 25.77], [0.7, 4.61, 26.28], [3.64, 4.51, 28.4], [1.89, 1.6, 26.82], [2.17, 13.58, 8.38], [2.16, 11.2, 7.54], [0.0, 10.57, 8.89], [0.0, 7.85, 9.01], [0.0, 14.05, 11.53], [4.33, 11.4, 11.45], [2.16, 10.57, 12.72], [2.16, 7.92, 12.72], [2.16, 14.1, 15.22], [2.16, 11.44, 15.22], [0.0, 10.57, 16.47], [0.0, 7.92, 16.47], [4.33, 14.1, 18.97], [4.33, 11.44, 18.97], [2.16, 10.57, 20.22], [2.16, 7.92, 20.22], [2.16, 14.1, 22.72], [2.16, 11.44, 22.72], [0.02, 10.83, 24.1], [4.33, 8.19, 23.65], [4.0, 0.06, 26.86], [0.38, 11.57, 26.8], [3.76, 9.53, 28.39], [2.02, 8.18, 26.91], [1.5, 9.34, 48.46], [0.35, 12.83, 47.89], [2.65, 10.55, 47.89], [3.67, 9.34, 46.73], [1.5, 11.69, 46.79], [2.58, 12.85, 45.63], [0.43, 10.52, 45.63], [1.5, 14.04, 44.51], [3.67, 11.69, 44.51], [0.42, 12.86, 43.4], [2.58, 10.51, 43.4], [3.67, 14.04, 42.27], [1.5, 11.69, 42.27], [2.58, 12.86, 41.15], [0.42, 10.51, 41.15], [1.5, 9.34, 40.02], [3.67, 11.69, 40.02], [0.42, 12.86, 38.9], [2.58, 10.51, 38.9], [3.67, 9.34, 37.78], [1.5, 11.69, 37.78], [2.58, 12.86, 36.65], [0.42, 10.51, 36.65], [1.5, 14.04, 35.53], [3.67, 11.69, 35.53], [0.42, 12.85, 34.43], [2.58, 10.5, 34.41], [3.66, 9.34, 33.28], [1.5, 11.68, 33.3], [2.59, 12.85, 32.22], [0.4, 10.51, 32.15], [1.5, 9.38, 31.03], [3.67, 11.76, 31.05], [0.41, 12.92, 29.96], [2.55, 10.6, 29.9], [1.45, 11.8, 29.01], [1.5, 4.64, 48.46], [0.35, 8.13, 47.89], [2.65, 5.85, 47.89], [3.67, 4.64, 46.73], [1.5, 6.99, 46.79], [2.58, 8.15, 45.63], [0.43, 5.82, 45.63], [1.5, 9.34, 44.51], [3.67, 6.99, 44.51], [0.42, 8.16, 43.4], [2.58, 5.81, 43.4], [3.67, 9.34, 42.27], [1.5, 6.99, 42.27], [2.58, 8.16, 41.15], [0.42, 5.81, 41.15], [1.5, 4.64, 40.02], [3.67, 6.99, 40.02], [0.42, 8.16, 38.9], [2.58, 5.81, 38.9], [3.67, 4.64, 37.78], [1.5, 6.99, 37.78], [2.58, 8.16, 36.65], [0.42, 5.81, 36.65], [1.5, 9.34, 35.53], [3.67, 6.99, 35.53], [0.42, 8.16, 34.39], [2.58, 5.82, 34.4], [3.67, 4.65, 33.29], [1.5, 6.99, 33.27], [2.58, 8.17, 32.12], [0.42, 5.8, 32.12], [1.5, 4.59, 31.01], [3.68, 6.98, 31.03], [0.41, 8.16, 29.9], [2.56, 5.8, 29.85], [1.61, 7.11, 28.96], [1.5, 14.03, 48.46], [0.35, 3.43, 47.89], [2.65, 1.15, 47.89], [3.67, 14.04, 46.73], [1.5, 2.29, 46.79], [2.58, 3.45, 45.63], [0.43, 1.13, 45.63], [1.5, 4.64, 44.51], [3.67, 2.29, 44.51], [0.42, 3.46, 43.4], [2.58, 1.11, 43.4], [3.67, 4.64, 42.27], [1.5, 2.29, 42.27], [2.58, 3.46, 41.15], [0.42, 1.11, 41.15], [1.5, 14.04, 40.02], [3.67, 2.29, 40.02], [0.42, 3.46, 38.9], [2.58, 1.11, 38.9], [3.67, 14.04, 37.78], [1.5, 2.29, 37.78], [2.58, 3.46, 36.65], [0.42, 1.11, 36.65], [1.5, 4.64, 35.53], [3.67, 2.29, 35.53], [0.42, 3.48, 34.41], [2.59, 1.12, 34.43], [3.67, 14.03, 33.32], [1.52, 2.29, 33.3], [2.6, 3.49, 32.17], [0.44, 1.1, 32.25], [1.51, 14.03, 31.09], [3.68, 2.23, 31.11], [0.45, 3.35, 29.91], [2.64, 1.07, 30.1], [1.54, 2.07, 29.08]], "relaxed_positions_A": [[2.17, 6.54, 8.38], [2.16, 4.15, 7.54], [0.0, 3.52, 8.89], [0.0, 0.8, 9.01], [0.0, 7.0, 11.53], [4.33, 4.35, 11.45], [2.16, 3.52, 12.72], [2.16, 0.87, 12.72], [2.16, 7.05, 15.22], [2.16, 4.39, 15.22], [0.0, 3.52, 16.47], [0.0, 0.87, 16.47], [4.33, 7.05, 18.97], [4.33, 4.39, 18.97], [2.16, 3.52, 20.22], [2.16, 0.87, 20.22], [2.16, 7.05, 22.72], [2.16, 4.39, 22.72], [4.32, 3.24, 23.86], [4.3, 0.67, 24.02], [4.09, 6.67, 25.72], [0.74, 4.42, 26.31], [3.61, 4.54, 28.39], [1.55, 1.06, 26.94], [2.17, 13.58, 8.38], [2.16, 11.2, 7.54], [0.0, 10.57, 8.89], [0.0, 7.85, 9.01], [0.0, 14.05, 11.53], [4.33, 11.4, 11.45], [2.16, 10.57, 12.72], [2.16, 7.92, 12.72], [2.16, 14.1, 15.22], [2.16, 11.44, 15.22], [0.0, 10.57, 16.47], [0.0, 7.92, 16.47], [4.33, 14.1, 18.97], [4.33, 11.44, 18.97], [2.16, 10.57, 20.22], [2.16, 7.92, 20.22], [2.16, 14.1, 22.72], [2.16, 11.44, 22.72], [0.02, 10.86, 24.1], [4.33, 8.19, 23.67], [3.69, -0.02, 28.24], [0.17, 11.52, 26.85], [3.76, 9.46, 28.36], [2.11, 8.03, 26.86], [1.53, 9.34, 48.44], [0.38, 12.83, 47.87], [2.67, 10.55, 47.87], [3.69, 9.34, 46.71], [1.52, 11.69, 46.78], [2.6, 12.86, 45.61], [0.45, 10.53, 45.61], [1.52, 14.04, 44.49], [3.69, 11.69, 44.49], [0.44, 12.87, 43.38], [2.61, 10.52, 43.38], [3.69, 14.04, 42.25], [1.53, 11.69, 42.25], [2.61, 12.87, 41.13], [0.44, 10.52, 41.13], [1.53, 9.34, 40.0], [3.69, 11.69, 40.0], [0.44, 12.87, 38.88], [2.61, 10.52, 38.88], [3.69, 9.34, 37.76], [1.53, 11.69, 37.76], [2.61, 12.87, 36.63], [0.44, 10.52, 36.63], [1.53, 14.04, 35.51], [3.69, 11.69, 35.51], [0.45, 12.86, 34.4], [2.6, 10.51, 34.38], [3.68, 9.34, 33.26], [1.52, 11.68, 33.26], [2.61, 12.86, 32.17], [0.42, 10.52, 32.13], [1.51, 9.37, 31.0], [3.67, 11.73, 31.01], [0.45, 12.9, 29.91], [2.55, 10.59, 29.87], [1.45, 11.72, 28.87], [1.53, 4.64, 48.44], [0.38, 8.13, 47.87], [2.67, 5.85, 47.87], [3.69, 4.64, 46.71], [1.52, 6.99, 46.78], [2.6, 8.16, 45.61], [0.45, 5.83, 45.61], [1.52, 9.34, 44.49], [3.69, 6.99, 44.49], [0.44, 8.17, 43.38], [2.61, 5.82, 43.38], [3.69, 9.34, 42.25], [1.53, 6.99, 42.25], [2.61, 8.17, 41.13], [0.44, 5.82, 41.13], [1.53, 4.64, 40.0], [3.69, 6.99, 40.0], [0.44, 8.17, 38.88], [2.61, 5.82, 38.88], [3.69, 4.64, 37.76], [1.53, 6.99, 37.76], [2.61, 8.17, 36.63], [0.44, 5.82, 36.63], [1.53, 9.34, 35.51], [3.69, 6.99, 35.51], [0.44, 8.17, 34.38], [2.6, 5.83, 34.38], [3.69, 4.65, 33.27], [1.52, 7.0, 33.25], [2.6, 8.18, 32.11], [0.44, 5.81, 32.12], [1.52, 4.61, 31.0], [3.69, 6.99, 31.02], [0.43, 8.15, 29.89], [2.58, 5.81, 29.86], [1.62, 7.09, 28.93], [1.53, 14.04, 48.44], [0.38, 3.43, 47.87], [2.67, 1.16, 47.87], [3.69, 14.04, 46.71], [1.52, 2.29, 46.78], [2.6, 3.46, 45.61], [0.45, 1.13, 45.61], [1.52, 4.64, 44.49], [3.69, 2.29, 44.49], [0.44, 3.47, 43.38], [2.61, 1.12, 43.38], [3.69, 4.64, 42.25], [1.53, 2.29, 42.25], [2.61, 3.47, 41.13], [0.44, 1.12, 41.13], [1.53, 14.04, 40.0], [3.69, 2.29, 40.0], [0.44, 3.47, 38.88], [2.61, 1.12, 38.88], [3.69, 14.04, 37.76], [1.53, 2.29, 37.76], [2.61, 3.47, 36.63], [0.44, 1.12, 36.63], [1.53, 4.64, 35.51], [3.69, 2.29, 35.51], [0.44, 3.48, 34.39], [2.61, 1.12, 34.4], [3.69, 14.04, 33.29], [1.54, 2.3, 33.28], [2.61, 3.49, 32.16], [0.47, 1.1, 32.2], [1.54, 14.04, 31.05], [3.71, 2.27, 31.1], [0.47, 3.39, 29.91], [2.66, 1.12, 30.03], [1.51, 2.13, 28.99]], "largest_force_eV_per_A": 0.029}, "notes_on_the_results": {"warnings": ["GaN's bare levels, and so the dipole, are those of its partly filled plane, and may be far from a real surface's. So may the line-up, where the crystals hardly bond.", "The joined cell has rearranged, moving an atom of Cd in CdSe by 2.0 Å, and another search could end elsewhere.", "The crystals have begun to react or mix, and the values include that. These atoms have lost at least half of their shortest bonds to their own crystal, and are bonded to the other: 1 Cd of CdSe (from Se to N)."]}, "run_times": ["structure search with the learned potential PET-MAD and D3 (156 atoms): 312 s on 16 vCPUs (AMD EPYC).", "r²SCAN+rVV10 potentials and edges of a bulk crystal in our DFT code, 2 runs (2 to 4 atoms): 6 s each on 16 vCPUs (AMD EPYC).", "HSE06 band edges of a bulk crystal in our DFT code, 2 runs (2 to 4 atoms): 4 to 26 s each on 16 vCPUs (AMD EPYC, Intel Xeon).", "r²SCAN+rVV10 relaxation of a slab in our DFT code, 5 runs (48 to 156 atoms): 66 to 1,119 s each on 16 vCPUs (AMD EPYC, Intel Xeon).", "r²SCAN+rVV10 single point of a slab in our DFT code, 5 runs (48 to 156 atoms): 38 to 646 s each on 16 vCPUs (AMD EPYC, Intel Xeon)."]}